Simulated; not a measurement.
{"material": "I-4 Cu₂ZnSnS₄(100) on Pnma NaMgF₃(010)", "family": "junctions of semiconductors and insulators", "design": {"substrate": "NaMgF3", "film": "Cu2ZnSnS4", "fit": 1}, "method": "One abrupt interface between two stoichiometric slabs in vacuum, at 0 K, with the film strained to the substrate. Indices are on the axes of each space group's standard setting. Each crystal was relaxed beforehand in r²SCAN+rVV10 in VASP. The learned potential PET-MAD ranked its faces and endings, and with D3 chose the arrangement, and but for magnetic metals and some other magnets set the film's thinning and inner displacements and each slab's far face, which DFT holds as they are. r²SCAN+rVV10 in our DFT code (PAW, 480 eV, dipole correction) relaxed up to 6 Å on each side of the interface, and the same atoms of each slab alone, for up to three pairs of endings. The values are those of the pair with the highest work of separation less the cost of its two cuts, which is the potential's less what the bare slabs gain in DFT. Band edges are those of the unstrained bulk crystals in HSE06, plus any spin–orbit shift from r²SCAN in VASP, lined up by the atoms' potentials in each slab's middle, and followed to the interface along any field there.", "check_against_measurements": {"summary": "The valence offsets were compared with published measurements on 103 pairs, whatever face was measured, and the conduction offsets on 40, many of them derived from measured gaps. They were 0.91 and 0.93 eV off (root mean square). Half of the valence offsets were within 0.38 eV, but 19 missed by over 1 eV, and the worst by 3.9 eV. Sorted afterwards, those with a face that is said to be made neutral by a partly filled plane, or with a warning of a field, did no better than predicting no change, and those with a gap of over 6 eV were about 1.2 eV off. The work and the dipole are unchecked. About a fifth of the library was added after this comparison: most of its magnets, ordered alloys and semimetals, every crystal of over 24 atoms, and those with Pr, Nd or a noble gas.", "properties": {"valence offset": {"bar": "missed, with a mean error in a change of 0.92 eV, against a bar of 0.35 and 1.76 for predicting no change", "least_change_taken_as_resolved": "0.95 eV"}, "conduction offset": {"bar": "missed, with a mean error in a change of 0.70 eV, against a bar of 0.35 and 1.42 for predicting no change", "least_change_taken_as_resolved": "0.95 eV"}}}, "warnings": ["Nothing tests how far the two crystals would react in time, or whether this interface could be grown. Other faces, endings or oxygen contents can give very different values."], "caution": "Some of these results are doubtful; see the notes after them.", "substrate": {"formula": "NaMgF3", "space_group": "Pnma", "lattice_lengths_A": [5.442, 7.553, 5.269], "face": "(010)", "cells_in_the_ending": 1, "outer_planes_before_relaxing": "F₂, Mg₂ at 0.4 Å, F₂ at 0.8 Å, Na₂F₂ at 2.3 Å", "on_the_relaxed_bare_face": "each element's outermost atom lies at a depth of 0.0 Å for F, 0.5 Å for Mg and 2.2 Å for Na", "hse06_gap_eV": 9.61, "r2scan_rvv10_gap_without_spin_orbit_coupling_eV": 8.16, "spin_orbit_coupling_included": false, "bare_ionisation_energy_eV": 9.76, "bare_electron_affinity_eV": 0.15}, "film": {"formula": "Cu2ZnSnS4", "space_group": "I-4", "lattice_lengths_A": [5.396, 5.396, 10.769], "face": "(100)", "cells_in_the_ending": 1, "outer_planes_before_relaxing": "S₂, Cu₂ZnSn at 1.4 Å, S₄ at 2.8 Å (the cut goes through a plane of S₄, and leaves it partly filled, with S₂)", "on_the_relaxed_bare_face": "each element's outermost atom lies at a depth of 0.0 Å for S, 1.2 Å for Sn, 1.4 Å for Zn and 1.6 Å for Cu", "note": "The lattice lengths are the unstrained crystal's, and the bare levels the strained film's.", "hse06_gap_eV": 1.33, "r2scan_rvv10_gap_without_spin_orbit_coupling_eV": 0.49, "spin_orbit_coupling_included": true, "bare_ionisation_energy_eV": 5.65, "bare_electron_affinity_eV": 4.32}, "fit": "1 cell of Cu₂ZnSnS₄(100) on 2 of NaMgF₃(010), with [010] along [100], in 57.3 Å² and 172 atoms; the film is strained by +0.9% and −2.1% in the plane and +0.9% along its normal", "values": {"valence_offset_eV": 4.03, "conduction_offset_eV": -4.25, "work_of_separation_J_per_m2": 0.3, "shortest_distance_across_A": 2.7, "interface_dipole_eV": -0.08, "alignment": "straddling (type I), with the lower conduction edge in Cu₂ZnSnS₄ and the higher valence edge in Cu₂ZnSnS₄"}, "standard_errors": {"work_of_separation_J_per_m2": 0.04, "valence_offset_eV": 0.61, "conduction_offset_eV": 0.61, "interface_dipole_eV": 0.16, "shortest_distance_across_A": 0.01}, "definitions": {"valence_offset_eV": "The film's valence edge less the substrate's.", "conduction_offset_eV": "The film's conduction edge less the substrate's.", "work_of_separation_J_per_m2": "The energy to part the interface into two relaxed slabs, with the film still strained.", "shortest_distance_across_A": "The shortest distance between an atom of the substrate and one of the film.", "interface_dipole_eV": "How far joining raises the film's levels against the substrate's, from where a common vacuum level puts them.", "standard_errors": "Rough allowances for tied endings, a field in a slab, charge in r²SCAN's bands or a semimetal's gap on the k-mesh. They aren't statistical, and leave out the method's own error."}, "search": ["the learned potential PET-MAD, with D3's dispersion, relaxed 64 placings of 4 pairs of endings, and has a work of separation of 0.33 J/m² for this one", "NaMgF₃ ends, before relaxing and in one cell of its face, in F₂, Mg₂ at 0.4 Å, F₂ at 0.8 Å, Na₂F₂ at 2.3 Å", "Cu₂ZnSnS₄ ends, before relaxing and in one cell of its face, in S₂, Cu₂ZnSn at 1.4 Å, S₄ at 2.8 Å (the cut goes through a plane of S₄, and leaves it partly filled, with S₂)"], "other_endings": ["in the same DFT with Cu₂ZnSnS₄ ending in another arrangement of the same planes, which ranks 0.04 J/m² behind: valence offset +2.81 eV, conduction offset −5.47 eV, dipole −0.39 eV and work of separation 0.23 J/m², with a bare ionisation energy of 6.56 eV for Cu₂ZnSnS₄ and S–Mg nearest across (its joined cell's furthest atom, of Cu, moved 0.87 Å)", "in the same DFT with NaMgF₃ ending in Na₂F₂, F₂ at 1.5 Å, Mg₂ at 1.9 Å, F₂ at 2.3 Å and Cu₂ZnSnS₄ ending in another arrangement of the same planes, which ranks 0.07 J/m² behind: valence offset +2.94 eV, conduction offset −5.34 eV, dipole +0.27 eV and work of separation 0.20 J/m², with a bare ionisation energy of 9.23 eV for NaMgF₃, a bare ionisation energy of 6.56 eV for Cu₂ZnSnS₄ and S–F nearest across (its joined cell's furthest atom, of Cu, moved 0.89 Å)", "another pair of endings ties with the first, in this ranking or in the potential's alone, so its values could have come first"], "bonding": "shortest distance across 2.70 Å (S–Mg, the film's atom first); contacts within 1.17 times their covalent radii and 0.7 Å of both atoms' shortest: S–Mg 3.5 per nm² at 2.70–2.71 Å", "structure": {"cell_A": [[0.0, 5.442, 0.0], [-10.538, 0.0, 0.0], [0.0, 0.0, 57.6]], "symbols": "Na Na F F F F Mg Mg F F Na Na F F F F Mg Mg F F Na Na F F F F Mg Mg F F Na Na F F F F Mg Mg F F Na Na F F F F Mg Mg F F Na Na F F F F Mg Mg F F Na Na F F F F Mg Mg F F Na Na F F F F Mg Mg F F Na Na F F F F Mg Mg F F Na Na F F F F Mg Mg F F S S Cu Cu Zn Sn S S S S Cu Cu Zn Sn S S S S Cu Cu Zn Sn S S S S Cu Cu Zn Sn S S S S Cu Cu Zn Sn S S S S Cu Cu Zn Sn S S S S Cu Cu Zn Sn S S S S Cu Cu Zn Sn S S S S Cu Cu Zn Sn S S", "substrate_atoms": 100, "positions_from_the_learned_potential_A": [[-2.57, 0.33, 7.01], [-5.34, 3.05, 7.0], [-2.22, 2.55, 6.83], [-0.41, 5.27, 6.83], [-4.25, 1.64, 8.37], [-3.66, 4.36, 8.38], [-5.26, 0.01, 8.73], [-2.65, 2.73, 8.73], [-1.03, 3.81, 9.11], [-1.6, 1.09, 9.11], [-2.56, 5.14, 10.65], [-0.08, 2.42, 10.66], [-3.13, 2.89, 10.64], [-4.77, 0.17, 10.64], [-1.59, 1.1, 12.16], [-1.05, 3.82, 12.16], [-2.63, 2.72, 12.54], [-5.27, 0.0, 12.54], [-3.68, 4.34, 12.92], [-4.22, 1.62, 12.92], [-2.71, 0.3, 14.43], [-5.19, 3.02, 14.43], [-2.13, 2.55, 14.43], [-0.51, 5.27, 14.43], [-4.22, 1.62, 15.94], [-3.68, 4.34, 15.94], [-5.27, 0.0, 16.32], [-2.63, 2.72, 16.32], [-1.05, 3.82, 16.7], [-1.59, 1.1, 16.7], [-2.56, 5.15, 18.21], [-0.07, 2.43, 18.21], [-3.14, 2.89, 18.21], [-4.76, 0.17, 18.21], [-1.57, 1.12, 19.72], [-1.06, 3.84, 19.68], [-2.63, 2.73, 20.1], [-5.27, 5.44, 20.11], [-3.69, 4.34, 20.52], [-4.21, 1.61, 20.52], [-2.72, 0.28, 22.12], [-5.14, 2.97, 22.07], [-2.13, 2.63, 21.98], [-0.52, 5.24, 21.99], [-4.15, 1.55, 23.64], [-3.8, 4.26, 23.66], [-5.35, 5.44, 23.87], [-2.56, 2.76, 23.85], [-1.11, 3.89, 24.4], [-1.61, 1.14, 24.15], [-7.83, 0.33, 7.01], [-0.07, 3.05, 7.0], [-7.49, 2.55, 6.83], [-5.68, 5.27, 6.83], [-9.51, 1.64, 8.37], [-8.93, 4.36, 8.38], [-10.53, 0.01, 8.73], [-7.92, 2.73, 8.73], [-6.3, 3.81, 9.11], [-6.87, 1.09, 9.11], [-7.83, 5.14, 10.65], [-5.35, 2.42, 10.66], [-8.4, 2.89, 10.64], [-10.04, 0.17, 10.64], [-6.85, 1.1, 12.16], [-6.32, 3.82, 12.16], [-7.9, 2.72, 12.54], [0.0, 0.0, 12.54], [-8.95, 4.34, 12.92], [-9.49, 1.62, 12.92], [-7.98, 0.3, 14.43], [-10.46, 3.02, 14.43], [-7.39, 2.55, 14.43], [-5.78, 5.27, 14.43], [-9.49, 1.62, 15.94], [-8.95, 4.34, 15.94], [0.0, 0.0, 16.32], [-7.9, 2.72, 16.32], [-6.32, 3.82, 16.7], [-6.85, 1.1, 16.7], [-7.83, 5.15, 18.21], [-5.34, 2.43, 18.21], [-8.41, 2.89, 18.21], [-10.03, 0.17, 18.21], [-6.84, 1.11, 19.72], [-6.32, 3.83, 19.7], [-7.89, 2.72, 20.11], [-0.0, 5.44, 20.1], [-8.95, 4.33, 20.5], [-9.47, 1.61, 20.5], [-8.04, 0.28, 22.05], [-10.42, 3.0, 22.06], [-7.35, 2.59, 22.02], [-5.81, 5.26, 22.0], [-9.39, 1.54, 23.46], [-9.04, 4.27, 23.59], [-0.06, 0.03, 23.89], [-7.85, 2.74, 23.91], [-6.39, 3.91, 24.46], [-6.78, 1.17, 24.35], [-8.58, 0.97, 50.67], [-10.05, 2.5, 50.77], [-4.57, 4.03, 48.79], [-0.94, 2.08, 49.15], [-9.34, 4.36, 49.38], [-6.54, 2.22, 49.55], [-2.82, 2.87, 48.2], [-0.2, 0.26, 48.08], [-5.63, 0.34, 48.07], [-8.13, 3.1, 47.86], [-9.48, 1.64, 46.75], [-6.79, 4.43, 46.61], [-4.21, 1.58, 46.74], [-1.57, 4.34, 46.65], [-8.21, 0.27, 45.38], [-5.41, 3.07, 45.37], [-0.19, 2.9, 45.27], [-2.94, 0.33, 45.25], [-4.19, 4.37, 43.96], [-1.56, 1.65, 43.97], [-9.46, 4.38, 43.96], [-6.83, 1.66, 43.97], [-2.92, 2.97, 42.68], [-0.19, 0.38, 42.64], [-5.46, 0.22, 42.56], [-8.2, 3.05, 42.52], [-9.46, 1.65, 41.23], [-6.83, 4.37, 41.24], [-4.19, 1.65, 41.24], [-1.56, 4.38, 41.24], [-8.19, 0.24, 39.95], [-5.46, 3.1, 39.92], [-0.19, 2.94, 39.83], [-2.93, 0.33, 39.8], [-4.19, 4.37, 38.51], [-1.56, 1.65, 38.52], [-9.46, 4.38, 38.51], [-6.83, 1.66, 38.52], [-2.92, 2.97, 37.23], [-0.19, 0.38, 37.2], [-5.46, 0.22, 37.11], [-8.2, 3.05, 37.08], [-9.46, 1.65, 35.78], [-6.83, 4.37, 35.8], [-4.19, 1.65, 35.79], [-1.56, 4.38, 35.8], [-8.19, 0.24, 34.51], [-5.46, 3.1, 34.47], [-0.19, 2.94, 34.39], [-2.93, 0.33, 34.35], [-4.19, 4.37, 33.06], [-1.56, 1.65, 33.07], [-9.46, 4.38, 33.07], [-6.83, 1.66, 33.07], [-2.95, 2.96, 31.78], [-0.18, 0.41, 31.75], [-5.42, 0.24, 31.67], [-8.2, 3.03, 31.65], [-9.44, 1.64, 30.26], [-6.77, 4.31, 30.42], [-4.25, 1.74, 30.28], [-1.59, 4.42, 30.4], [-8.07, 0.21, 29.15], [-5.66, 2.94, 28.92], [-0.21, 3.05, 29.0], [-2.86, 0.44, 28.84], [-4.55, 4.65, 28.22], [-1.03, 1.29, 27.93], [-9.32, 4.38, 27.72], [-6.51, 1.06, 27.37], [-10.08, 0.78, 26.41], [-8.63, 2.35, 26.46]], "relaxed_positions_A": [[-2.57, 0.33, 7.01], [-5.34, 3.05, 7.0], [-2.22, 2.55, 6.83], [-0.41, 5.27, 6.83], [-4.25, 1.64, 8.37], [-3.66, 4.36, 8.38], [-5.26, 0.01, 8.73], [-2.65, 2.73, 8.73], [-1.03, 3.81, 9.11], [-1.6, 1.09, 9.11], [-2.56, 5.14, 10.65], [-0.08, 2.42, 10.66], [-3.13, 2.89, 10.64], [-4.77, 0.17, 10.64], [-1.59, 1.1, 12.16], [-1.05, 3.82, 12.16], [-2.63, 2.72, 12.54], [-5.27, 0.0, 12.54], [-3.68, 4.34, 12.92], [-4.22, 1.62, 12.92], [-2.71, 0.3, 14.43], [-5.19, 3.02, 14.43], [-2.13, 2.55, 14.43], [-0.51, 5.27, 14.43], [-4.22, 1.62, 15.94], [-3.68, 4.34, 15.94], [-5.27, 0.0, 16.32], [-2.63, 2.72, 16.32], [-1.05, 3.82, 16.7], [-1.59, 1.1, 16.7], [-2.56, 5.15, 18.21], [-0.07, 2.43, 18.21], [-3.14, 2.89, 18.21], [-4.76, 0.17, 18.21], [-1.58, 1.11, 19.72], [-1.06, 3.83, 19.69], [-2.63, 2.72, 20.1], [-5.27, 5.44, 20.11], [-3.69, 4.34, 20.53], [-4.21, 1.61, 20.53], [-2.73, 0.28, 22.11], [-5.14, 2.98, 22.07], [-2.13, 2.62, 21.99], [-0.53, 5.24, 21.99], [-4.16, 1.56, 23.64], [-3.8, 4.26, 23.65], [-5.35, 5.45, 23.87], [-2.56, 2.76, 23.86], [-1.11, 3.89, 24.41], [-1.61, 1.14, 24.18], [-7.83, 0.33, 7.01], [-0.07, 3.05, 7.0], [-7.49, 2.55, 6.83], [-5.68, 5.27, 6.83], [-9.51, 1.64, 8.37], [-8.93, 4.36, 8.38], [-10.53, 0.01, 8.73], [-7.92, 2.73, 8.73], [-6.3, 3.81, 9.11], [-6.87, 1.09, 9.11], [-7.83, 5.14, 10.65], [-5.35, 2.42, 10.66], [-8.4, 2.89, 10.64], [-10.04, 0.17, 10.64], [-6.85, 1.1, 12.16], [-6.32, 3.82, 12.16], [-7.9, 2.72, 12.54], [0.0, 0.0, 12.54], [-8.95, 4.34, 12.92], [-9.49, 1.62, 12.92], [-7.98, 0.3, 14.43], [-10.46, 3.02, 14.43], [-7.39, 2.55, 14.43], [-5.78, 5.27, 14.43], [-9.49, 1.62, 15.94], [-8.95, 4.34, 15.94], [0.0, 0.0, 16.32], [-7.9, 2.72, 16.32], [-6.32, 3.82, 16.7], [-6.85, 1.1, 16.7], [-7.83, 5.15, 18.21], [-5.34, 2.43, 18.21], [-8.41, 2.89, 18.21], [-10.03, 0.17, 18.21], [-6.85, 1.1, 19.72], [-6.32, 3.83, 19.71], [-7.89, 2.72, 20.11], [-0.01, 5.44, 20.1], [-8.96, 4.33, 20.51], [-9.48, 1.61, 20.5], [-8.03, 0.27, 22.05], [-10.43, 2.99, 22.05], [-7.35, 2.58, 22.02], [-5.81, 5.26, 22.01], [-9.39, 1.53, 23.46], [-9.05, 4.27, 23.58], [-0.07, 0.03, 23.88], [-7.86, 2.74, 23.9], [-6.39, 3.91, 24.45], [-6.79, 1.16, 24.36], [-8.57, 0.97, 50.67], [-10.05, 2.5, 50.78], [-4.57, 4.03, 48.8], [-0.93, 2.08, 49.16], [-9.33, 4.36, 49.39], [-6.54, 2.22, 49.56], [-2.81, 2.87, 48.21], [-0.2, 0.26, 48.09], [-5.62, 0.34, 48.08], [-8.12, 3.1, 47.87], [-9.47, 1.64, 46.76], [-6.78, 4.43, 46.62], [-4.21, 1.58, 46.75], [-1.57, 4.34, 46.66], [-8.2, 0.27, 45.39], [-5.41, 3.07, 45.38], [-0.18, 2.9, 45.28], [-2.93, 0.33, 45.26], [-4.19, 4.37, 43.96], [-1.55, 1.65, 43.97], [-9.46, 4.37, 43.97], [-6.82, 1.66, 43.97], [-2.92, 2.96, 42.68], [-0.18, 0.38, 42.65], [-5.46, 0.22, 42.57], [-8.19, 3.05, 42.53], [-9.45, 1.65, 41.24], [-6.82, 4.37, 41.25], [-4.19, 1.65, 41.25], [-1.55, 4.38, 41.25], [-8.19, 0.24, 39.96], [-5.45, 3.1, 39.93], [-0.19, 2.94, 39.84], [-2.92, 0.33, 39.81], [-4.19, 4.37, 38.52], [-1.55, 1.65, 38.53], [-9.46, 4.37, 38.52], [-6.82, 1.66, 38.53], [-2.92, 2.96, 37.24], [-0.18, 0.38, 37.2], [-5.46, 0.22, 37.12], [-8.19, 3.05, 37.08], [-9.45, 1.65, 35.79], [-6.82, 4.37, 35.8], [-4.19, 1.65, 35.8], [-1.55, 4.38, 35.8], [-8.19, 0.24, 34.51], [-5.45, 3.1, 34.48], [-0.19, 2.94, 34.4], [-2.92, 0.33, 34.36], [-4.19, 4.37, 33.07], [-1.55, 1.65, 33.08], [-9.46, 4.37, 33.07], [-6.82, 1.66, 33.08], [-2.94, 2.97, 31.79], [-0.18, 0.41, 31.76], [-5.42, 0.23, 31.67], [-8.19, 3.05, 31.65], [-9.41, 1.66, 30.29], [-6.75, 4.31, 30.39], [-4.26, 1.75, 30.3], [-1.59, 4.43, 30.41], [-8.08, 0.2, 29.16], [-5.66, 2.93, 28.92], [-0.21, 3.04, 29.02], [-2.86, 0.45, 28.85], [-4.52, 4.63, 28.27], [-1.04, 1.29, 27.91], [-9.33, 4.36, 27.73], [-6.51, 1.03, 27.37], [-10.08, 0.81, 26.41], [-8.63, 2.38, 26.47]], "largest_force_eV_per_A": 0.037}, "notes_on_the_results": {"known_limit": "Our DFT code often warns that a k-mesh, which is shifted off Γ, lacks the crystal's symmetry. For 107 bulk crystals with that warning, the HSE06 gaps were within 0.1 eV of VASP's. Its effect on the slabs is untested. ", "warnings": ["Cu₂ZnSnS₄'s bare levels, and so the dipole, are those of its partly filled plane, and may be far from a real surface's. So may the line-up, where the crystals hardly bond."]}, "run_times": ["structure search with the learned potential PET-MAD and D3 (172 atoms): 402 s on 16 vCPUs (Intel Xeon).", "r²SCAN+rVV10 potentials and edges of a bulk crystal in our DFT code, 2 runs (8 to 20 atoms): 5 to 14 s each on 16 vCPUs (AMD EPYC).", "HSE06 band edges of a bulk crystal in our DFT code, 2 runs (8 to 20 atoms): 13 to 19 s each on 16 vCPUs (AMD EPYC).", "r²SCAN+rVV10 relaxation of a slab in our DFT code, 7 runs (72 to 172 atoms): 123 to 1,528 s each on 16 vCPUs (Intel Xeon).", "r²SCAN+rVV10 single point of a slab in our DFT code, 7 runs (72 to 172 atoms): 46 to 348 s each on 16 vCPUs (Intel Xeon)."]}